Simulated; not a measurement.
{"step": "(Cp)* → CHCHCHCHCH*", "abbreviations": {"Cp": "cyclopentadienyl, C5H5"}, "face": "Ru(0001)", "method": "r²SCAN+rVV10 single points in two plane-wave PAW programs, our DFT code and VASP 6.6.1 (at 600 eV, mostly on its GW or hard potentials, with real-space projectors and from a rough start in RPBE), on a saddle and the minima on its two sides, as rev-vdW-DF2 made them from a learned potential's path. They share the slab of 64 atoms, the k-mesh and the smearing. Both values are without spin, so that they can be compared. rev-vdW-DF2 found no moment at the saddle, though r²SCAN may have a lower, magnetic state. The minima needn't be the lowest states of the reactants and products, and a star marks what is adsorbed. This tests the programs, and says nothing of the functional's own error.", "bonded": {"before": "C to 1 Ru (×5)", "top": "C to 1 Ru (×3); C to 2 Ru (×2)", "after": "C to 1 Ru (×3); C to 3 Ru; H to 1 Ru; C to 2 Ru"}, "top_above_the_minimum_before_it_eV": {"our DFT code": 0.933, "VASP": 0.931, "difference": "0.002 eV, 0.2% of their mean size"}, "top_above_the_minimum_after_it_eV": {"our DFT code": 0.957, "VASP": 0.96, "difference": "0.003 eV, 0.3% of their mean size"}, "run_times": ["r²SCAN+rVV10 single point on a slab in our DFT code, with a search for lower electronic states, 3 runs (74 atoms): 149 to 173 s each on 16 vCPUs (AMD EPYC)."]}